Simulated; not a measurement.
{"formula": "Ti8IrPd3", "space_group": "P4/mmm", "property": "plasma frequency and Fermi velocity", "method": {"name": "r²SCAN", "program": "The DFT code and BoltzTraP2 26.3.1", "known_error": "In our tests on 28 metals, its plasma frequencies missed the measured ones by 13% in the median and were mostly too high, most of all in the magnets Fe and FeSn, at 1.7 and 2.6 times the measured."}, "notes": ["BoltzTraP2 interpolated the bands from 288 irreducible k-points. The sums over the Fermi surface are at 300 K, without spin–orbit coupling. The plasma frequency is Drude's, unscreened. All electrons are taken to have one mean free path λ, which isn't calculated. Correlations that make electrons heavier are left out."], "structure": {"cell": {"a": 3.083, "c": 19.893}, "sites": [["Ti", "2g", 0, 0, 0.1655], ["Ti", "2g", 0, 0, 0.3309], ["Ti", "2h", 0.5, 0.5, 0.0794], ["Ti", "2h", 0.5, 0.5, 0.4174], ["Ir", "1a", 0, 0, 0], ["Pd", "1b", 0, 0, 0.5], ["Pd", "2h", 0.5, 0.5, 0.2482]], "relaxed_in": "r²SCAN", "starting_structure": "a guess, made by putting other elements into another crystal's structure, and relaxing or resizing it with learned potentials"}, "values": {"plasma_frequency_eV": 3.95, "rms_fermi_velocity_1e5_m_per_s": 4.1, "resistivity_times_mean_free_path_1e-16_ohm_m2": 13.4, "lowest_plasma_frequency_eV": 2.61, "highest_plasma_frequency_eV": 4.47, "resistivity_times_mean_free_path_along_best_axis_1e-16_ohm_m2": 10.5, "resistivity_times_mean_free_path_along_worst_axis_1e-16_ohm_m2": 29.8}, "ground_state": {"method": "r²SCAN", "program": "dft", "energy_above_hull_meV_per_atom": 4, "magnetic_order": "none"}, "notes_on_the_results": {"notes": ["The plasma frequency is 4.47 eV in the ab plane and 2.61 along c, with a root mean square of 3.95. On their own k-mesh, these sums have 0.56 states per eV and atom at the Fermi level.", "The resistivity times λ is 10.5 × 10⁻¹⁶ Ω m² in the ab plane and 29.8 along c, with a harmonic mean of 13.4."]}, "run_times": {"this_property": ["r²SCAN single point with band energies (12 atoms, 242 k-points, bands at 63 k-points): 23 s on 4 vCPUs (AMD EPYC).", "r²SCAN single point with band energies, 4 runs (12 atoms, 242 k-points): from 10 s (bands at 135 k-points) to 22 s (bands at 320 k-points) on 16 vCPUs (AMD EPYC), summing to 68 s.", "BoltzTraP2, band interpolation and Boltzmann transport, 3 runs (12 atoms, 10 bands): from 3 s (135 irreducible k-points) to 4 s (288 irreducible k-points) on 4 vCPUs (AMD EPYC), summing to 11 s.", "Together these used 20 vCPU-minutes."]}}